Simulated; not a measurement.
{"step": "O2* → 2 O*", "face": "ZrSi₂(021)", "method": "r²SCAN+rVV10 single points in two plane-wave PAW programs, our DFT code and VASP 6.6.1 (at 600 eV, mostly on its GW or hard potentials, with real-space projectors and from a rough start in RPBE), on a saddle and the minima on its two sides, as rev-vdW-DF2 made them from a learned potential's path. They share the slab of 54 atoms, the k-mesh and the smearing. Both values are without spin, so that they can be compared. rev-vdW-DF2 found no moment at the saddle, though r²SCAN may have a lower, magnetic state. The minima needn't be the lowest states of the reactants and products, and a star marks what is adsorbed. This tests the programs, and says nothing of the functional's own error.", "bonded": {"before": "O to 1 Si; O to 1 Zr", "top": "O to 1 Si; O to 1 Zr", "after": "O to 1 Si and 1 Zr; O to 1 Si and 2 Zr"}, "top_above_the_minimum_before_it_eV": {"our DFT code": 0.104, "VASP": 0.1, "difference": "0.004 eV, 3.9% of their mean size"}, "top_above_the_minimum_after_it_eV": {"our DFT code": 5.011, "VASP": 5.004, "difference": "0.007 eV, 0.1% of their mean size"}, "run_times": ["r²SCAN+rVV10 single point on a slab in our DFT code, with a search for lower electronic states, 3 runs (56 atoms): 49 to 182 s each on 16 vCPUs (AMD EPYC, Intel Xeon)."]}